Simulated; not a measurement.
{"material": "P-6m2 InSe(0001) on Fm-3m GeTe(111)", "family": "junctions of semiconductors and insulators", "design": {"substrate": "GeTe Fm-3m", "film": "InSe P-6m2", "fit": 1}, "method": "One abrupt interface between two stoichiometric slabs in vacuum, at 0 K, with the film strained to the substrate. Indices are on the axes of each space group's standard setting. Each crystal was relaxed beforehand in r²SCAN+rVV10 in VASP. The learned potential PET-MAD ranked its faces and endings, and with D3 chose the arrangement, and but for magnetic metals and some other magnets set the film's thinning and inner displacements and each slab's far face, which DFT holds as they are. r²SCAN+rVV10 in our DFT code (PAW, 480 eV, dipole correction) relaxed up to 6 Å on each side of the interface, and the same atoms of each slab alone, for up to three pairs of endings. The values are those of the pair with the highest work of separation less the cost of its two cuts, which is the potential's less what the bare slabs gain in DFT. Band edges are those of the unstrained bulk crystals in HSE06, plus any spin–orbit shift from r²SCAN in VASP, lined up by the atoms' potentials in each slab's middle, and followed to the interface along any field there.", "check_against_measurements": {"summary": "The valence offsets were compared with published measurements on 103 pairs, whatever face was measured, and the conduction offsets on 40, many of them derived from measured gaps. They were 0.91 and 0.93 eV off (root mean square). Half of the valence offsets were within 0.38 eV, but 19 missed by over 1 eV, and the worst by 3.9 eV. Sorted afterwards, those with a face that is said to be made neutral by a partly filled plane, or with a warning of a field, did no better than predicting no change, and those with a gap of over 6 eV were about 1.2 eV off. The work and the dipole are unchecked. About a fifth of the library was added after this comparison: most of its magnets, ordered alloys and semimetals, every crystal of over 24 atoms, and those with Pr, Nd or a noble gas.", "properties": {"valence offset": {"bar": "missed, with a mean error in a change of 0.92 eV, against a bar of 0.35 and 1.76 for predicting no change", "least_change_taken_as_resolved": "0.95 eV"}, "conduction offset": {"bar": "missed, with a mean error in a change of 0.70 eV, against a bar of 0.35 and 1.42 for predicting no change", "least_change_taken_as_resolved": "0.95 eV"}}}, "known_limit": "Our DFT code often warns that a k-mesh, which is shifted off Γ, lacks the crystal's symmetry. For 107 bulk crystals with that warning, the HSE06 gaps were within 0.1 eV of VASP's. Its effect on the slabs is untested.", "warnings": ["Spin–orbit coupling may close or invert GeTe's gap, which these edges don't allow for, so they may be out by a few tenths of an eV.", "Nothing tests how far the two crystals would react in time, or whether this interface could be grown. Other faces, endings or oxygen contents can give very different values."], "caution": "Some of these results are doubtful; see the notes after them.", "substrate": {"formula": "GeTe", "space_group": "Fm-3m", "lattice_lengths_A": [5.945, 5.945, 5.945], "face": "(111)", "cells_in_the_ending": 2, "outer_planes_before_relaxing": "Ge, Te₂ at 1.7 Å", "on_the_relaxed_bare_face": "each element's outermost atom lies at a depth of 0.0 Å for Ge and 1.3 Å for Te", "hse06_gap_eV": 0.28, "r2scan_rvv10_gap_without_spin_orbit_coupling_eV": 0.12, "spin_orbit_coupling_included": true, "bare_ionisation_energy_eV": 4.45, "bare_electron_affinity_eV": 4.17}, "film": {"formula": "InSe", "space_group": "P-6m2", "lattice_lengths_A": [4.026, 4.026, 16.891], "face": "(0001)", "cells_in_the_ending": 1, "outer_planes_before_relaxing": "Se, In at 1.3 Å", "on_the_relaxed_bare_face": "each element's outermost atom lies at a depth of 0.0 Å for Se and 1.2 Å for In", "note": "The lattice lengths are the unstrained crystal's, and the bare levels the strained film's.", "hse06_gap_eV": 1.1, "r2scan_rvv10_gap_without_spin_orbit_coupling_eV": 0.79, "spin_orbit_coupling_included": true, "bare_ionisation_energy_eV": 5.73, "bare_electron_affinity_eV": 4.63}, "fit": "2 cells of InSe(0001) on 2 of GeTe(111), with [1-210] along [10-1], in 30.6 Å² and 60 atoms; the film is strained by +4.4% and +4.4% in the plane and −3.2% along its normal", "values": {"valence_offset_eV": -1.11, "conduction_offset_eV": -0.29, "work_of_separation_J_per_m2": 0.36, "shortest_distance_across_A": 3.28, "interface_dipole_eV": 0.18, "alignment": "a broken gap (type III), with the lower conduction edge in InSe and the higher valence edge in GeTe"}, "standard_errors": {"valence_offset_eV": 0.2, "conduction_offset_eV": 0.2, "interface_dipole_eV": 0.2}, "definitions": {"valence_offset_eV": "The film's valence edge less the substrate's.", "conduction_offset_eV": "The film's conduction edge less the substrate's.", "work_of_separation_J_per_m2": "The energy to part the interface into two relaxed slabs, with the film still strained.", "shortest_distance_across_A": "The shortest distance between an atom of the substrate and one of the film.", "interface_dipole_eV": "How far joining raises the film's levels against the substrate's, from where a common vacuum level puts them.", "standard_errors": "Rough allowances for tied endings, a field in a slab, charge in r²SCAN's bands or a semimetal's gap on the k-mesh. They aren't statistical, and leave out the method's own error."}, "search": ["the learned potential PET-MAD, with D3's dispersion, relaxed 32 placings, and has a work of separation of 0.42 J/m² for this one", "GeTe(111) is made neutral by a partly filled outer plane, and ends, before relaxing and in 2 cells of its face, in Ge, Te₂ at 1.7 Å", "InSe ends, before relaxing and in one cell of its face, in Se, In at 1.3 Å"], "other_endings": [], "bonding": "shortest distance across 3.28 Å (Se–Ge, the film's atom first); contacts within 1.17 times their covalent radii and 0.7 Å of both atoms' shortest: none", "structure": {"cell_A": [[4.204, 0.0, 0.0], [0.0, 7.281, 0.0], [0.0, 0.0, 69.12]], "symbols": "Ge Te Te Ge Ge Te Te Ge Ge Te Te Ge Ge Te Te Ge Ge Te Te Ge Ge Te Te Ge Ge Te Te Ge Se In In Se Se In In Se Se In In Se Se In In Se Se In In Se Se In In Se Se In In Se Se In In Se", "substrate_atoms": 28, "positions_from_the_learned_potential_A": [[2.12, 6.06, 6.84], [0.01, 4.82, 8.21], [2.11, 1.15, 8.23], [0.01, 0.04, 9.77], [2.11, 3.71, 10.29], [2.1, 6.01, 11.84], [0.0, 2.41, 11.75], [2.1, 1.21, 13.52], [4.2, 4.85, 13.52], [0.0, 7.28, 15.23], [2.1, 3.64, 15.23], [0.0, 2.43, 16.95], [2.1, 6.07, 16.95], [2.1, 1.21, 18.67], [4.2, 4.85, 18.67], [2.1, 3.64, 20.38], [0.0, 7.28, 20.38], [0.0, 2.43, 22.1], [2.1, 6.07, 22.1], [0.0, 4.85, 23.81], [2.1, 1.21, 23.81], [2.09, 3.69, 25.48], [4.19, 0.0, 25.55], [2.12, 6.0, 27.05], [4.19, 2.38, 27.54], [4.18, 4.89, 29.03], [2.08, 1.24, 29.06], [2.09, 3.64, 30.4], [2.07, 1.28, 62.28], [2.07, 3.71, 61.11], [2.06, 3.7, 58.31], [2.06, 1.28, 57.14], [4.16, 2.5, 54.09], [2.06, 1.28, 52.92], [2.06, 1.28, 50.13], [4.16, 2.49, 48.96], [2.06, 1.28, 45.92], [2.06, 3.71, 44.75], [2.06, 3.7, 41.95], [2.06, 1.28, 40.79], [4.16, 2.5, 37.74], [2.06, 1.28, 36.59], [2.07, 1.27, 33.78], [4.17, 2.51, 32.6], [4.17, 4.92, 62.28], [4.17, 0.07, 61.11], [4.16, 0.06, 58.31], [4.16, 4.92, 57.14], [2.06, 6.14, 54.09], [4.16, 4.93, 52.92], [4.16, 4.92, 50.13], [2.06, 6.13, 48.96], [4.16, 4.92, 45.92], [4.16, 0.07, 44.75], [4.16, 0.06, 41.95], [4.16, 4.92, 40.79], [2.06, 6.14, 37.74], [4.16, 4.93, 36.58], [4.17, 4.97, 33.77], [2.07, 6.15, 32.56]], "relaxed_positions_A": [[2.12, 6.06, 6.84], [0.01, 4.82, 8.21], [2.11, 1.15, 8.23], [0.01, 0.04, 9.77], [2.11, 3.71, 10.29], [2.1, 6.01, 11.84], [0.0, 2.41, 11.75], [2.1, 1.21, 13.52], [4.2, 4.85, 13.52], [0.0, 7.28, 15.23], [2.1, 3.64, 15.23], [0.0, 2.43, 16.95], [2.1, 6.07, 16.95], [2.1, 1.21, 18.67], [4.2, 4.85, 18.67], [2.1, 3.64, 20.38], [0.0, 7.28, 20.38], [0.0, 2.43, 22.1], [2.1, 6.07, 22.1], [0.0, 4.85, 23.81], [2.1, 1.21, 23.81], [2.1, 3.68, 25.51], [4.2, 0.04, 25.54], [2.1, 6.02, 27.02], [4.2, 2.39, 27.5], [4.19, 4.93, 29.01], [2.09, 1.25, 29.05], [2.09, 3.64, 30.31], [2.08, 1.29, 62.23], [2.08, 3.72, 61.06], [2.07, 3.71, 58.26], [2.07, 1.28, 57.09], [4.17, 2.5, 54.04], [2.07, 1.29, 52.88], [2.07, 1.29, 50.08], [4.17, 2.5, 48.92], [2.07, 1.29, 45.87], [2.07, 3.72, 44.7], [2.07, 3.71, 41.91], [2.07, 1.28, 40.74], [4.17, 2.5, 37.69], [2.07, 1.29, 36.54], [2.07, 1.27, 33.74], [4.18, 2.5, 32.58], [4.18, 4.93, 62.23], [4.18, 0.08, 61.06], [4.17, 0.07, 58.26], [4.17, 4.92, 57.09], [2.07, 6.14, 54.04], [4.17, 4.93, 52.88], [4.17, 4.93, 50.08], [2.07, 6.14, 48.92], [4.17, 4.93, 45.87], [4.17, 0.08, 44.7], [4.17, 0.07, 41.91], [4.17, 4.92, 40.74], [2.07, 6.14, 37.69], [4.17, 4.93, 36.53], [4.17, 4.95, 33.73], [2.07, 6.14, 32.54]], "largest_force_eV_per_A": 0.019}, "notes_on_the_results": {"warnings": ["GeTe's bare levels, and so the dipole, are those of its partly filled plane, and may be far from a real surface's. So may the line-up, where the crystals hardly bond.", "In r²SCAN's narrower gaps the two crystals' bands overlap, so charge that passes between them may make the offsets too small."]}, "run_times": ["structure search with the learned potential PET-MAD and D3 (60 atoms): 103 s on 16 vCPUs (AMD EPYC).", "r²SCAN+rVV10 potentials and edges of a bulk crystal in our DFT code, 2 runs (2 to 8 atoms): 3 to 7 s each on 16 vCPUs (AMD EPYC).", "HSE06 band edges of a bulk crystal in our DFT code, 2 runs (2 to 8 atoms): 5 to 10 s each on 16 vCPUs (AMD EPYC).", "r²SCAN+rVV10 relaxation of a slab in our DFT code, 3 runs (28 to 60 atoms): 35 to 150 s each on 16 vCPUs (Intel Xeon).", "r²SCAN+rVV10 single point of a slab in our DFT code, 3 runs (28 to 60 atoms): 34 to 80 s each on 16 vCPUs (AMD EPYC, Intel Xeon)."]}